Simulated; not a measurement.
{"property": "local vibrational modes of a defect", "host": "wurtzite GaN", "formula": "GaN", "defect": "Al on a site of Ga paired with an interstitial N", "symbol": "Al_Ga–N_i", "charge": "+1", "space_group_of_the_host": "P6_3mc", "series": ["Local modes of an interstitial N paired with another defect, in wurtzite GaN", "Local modes of Al_Ga–N_i in wurtzite GaN, by charge", "Local modes of Al_Ga–N_i(+1) across hosts"], "method": "Every value is calculated by DFT, and not measured, in the plane-wave PAW program VASP 6.6.1, and is in the meta-GGA r²SCAN unless it's under another method's name. The cell has 72 sites, on the lattice of r²SCAN in our DFT code, with one mean-value k-point, a cutoff of 500 eV and the PAW files Al, Ga_d_GW and N_GW_new. Its charge has a uniform background, and its forces no correction for that. Each run began with a rough one in PBEsol, from neutral atoms, whose mismatch in charge can set off a BRMIX warning there. The form and spin that it starts from were the lowest at this charge in HSE06, in a search of many sites, shapes and spins in our DFT code, on an earlier build, in which this charge is stable for some Fermi levels. That leaves out states whose carrier spreads into the host's bands. Such a search misses a lower form in about 4% of cases. r²SCAN relaxed that start, and moved each light atom (N#2 and Al#1) by ±0.02 Å along three axes. The other force constants began as the perfect supercell's in r²SCAN, with guessed springs for new bonds. Those that a local mode needs were then calculated, by further moves along it, until at least 95% of it lay along calculated moves. That analysis is by our own code. To compare methods, the screened hybrid HSE06 and the GGAs PBEsol and RPBE were each set to relax the defect in that cell, and to move it there along the highest of those modes, up to three (only the highest of a degenerate set), allowing for a small change in their shape. All keep that one lattice. Each method's own would change its values. There is no dispersion term, spin–orbit coupling, temperature or zero-point expansion of the lattice.", "lab_check": "For modes of heavier atoms, r²SCAN passed a check against 45 measured lines in semiconductors, with none in an oxide. It found no mode for one. Its harmonic values of the rest were 2.0% off on average and 9% at worst, and its changes between defects in one host were 8% off, with the right sign in 269 of the 270 that were over 3%. HSE06 was about 2% off, and PBEsol and RPBE 3 to 4% too low. Over both H and heavier atoms, 45 isotope shifts were 4.6% off. Most of the measured lines were read in abstracts, reviews and tables, and no mode in a gap of the host's bands was among them.", "known_error": "In 95 defects in oxides, nitrides and other crystals with wide gaps, a cell of about twice this size changed local modes by 0.5% on average and 2.6% at most, but for one that relaxed otherwise. A 2×2×2 k-mesh changed those of about 120 defects by 0.2% on average and 3% at most. Harder PAW files at 950 eV changed 115 defects' modes by 0.5% on average and 7% at most. Moving every atom changed three defects' by at most 0.2%. A mode near a band's edge can count as local in one cell and not in another, and one can be missed if it's weakly localised, above all in a gap, or if it lies mostly on a displaced neighbour. Under 1,000 cm⁻¹ HSE06's values, which come from its forces, are now and then rough. ", "definitions": "A local mode here lies outside the perfect crystal's phonon bands (over 1% above their top, or in a gap and 2.5% clear of them), and has at least 30% of its kinetic energy on the light atoms and their neighbours. The defect's other atoms may have modes of their own, which are given apart, and only where they were calculated and lie over 2% above the bands. The point group is that of the atoms within about 3 Å of the defect, to 0.05 Å. Modes that it makes degenerate are given as one, at their mean, since the cell's shape and its k-points can split them, and can lower the point group too. Wavenumbers are harmonic unless they're called anharmonic, and are for each element's commonest isotope. Whether a mode shows in infrared absorption or Raman scattering isn't calculated. A light atom's force constants and own wavenumbers are with every other atom held, along its three principal axes, and aren't lines of a spectrum. Its quartiles are those of the wavenumbers among which its kinetic energy along that axis is shared once all atoms move. Inside the host's bands these are rough, since they rest mostly on the perfect crystal's force constants, and are no sharp lines. A small v is a vacancy.", "structure_in_r²SCAN": {"shape": "One Al lies 0.33 Å from a 4-fold site of Ga, with 4 N at 1.85 to 1.89 Å. One N lies 0.64 Å from a 4-fold site of N, with 1 N at 1.27 Å, 1 Al at 1.89 Å and 1 Ga at 1.97 Å. Those two atoms are 1.89 Å apart. Of the host's other atoms, these have drawn apart: Ga–N from 1.95 to 2.69 Å.", "point_group": "Cs", "atoms_Å": {"Al#1": "0.000 0.000 0.000", "N#2": "0.348 -0.202 1.850", "N#3": "-0.537 0.314 2.597", "N#4": "1.561 -0.902 -0.426", "N#5": "-1.619 -0.851 -0.338", "N#6": "-0.071 1.830 -0.334", "Ga#7": "1.773 -1.020 2.932", "Ga#8": "3.120 0.034 0.286", "Ga#9": "1.507 2.774 0.316", "Ga#10": "1.524 -2.721 0.292", "Ga#11": "-1.655 -2.689 0.315"}, "largest_force_left_eV/Å": 0.008}, "electrons_in_r²SCAN": {"net_spin_μB": 2, "moments_in_the_atoms'_spheres_μB": {"N#2": 0.6, "N#3": 0.62}, "least_gap_within_one_spin_at_the_k_point_eV": 2.06, "energies_of_other_net_spins_above_it_unrelaxed_eV": {"0 μB, with every electron paired (opposed spins weren't tried, and may lie lower)": 0.94, "4 μB": 3.6}}, "top_of_the_host's_phonon_bands_in_r²SCAN": "742 cm⁻¹, from the force constants of a perfect cell of 156 sites. Those lack the long-range field of the longest longitudinal optical waves, which may lie higher, or in a gap. Without that field a gap among the optical bands can also close, and a mode in it then isn't listed.", "local_modes": [{"r²SCAN_wavenumber_cm⁻¹": 1504, "degeneracy": 1, "lies": "103% above the host's phonon bands", "motion": "It mainly stretches N#3–N#2.", "shares_of_its_kinetic_energy": {"N#2": 0.51, "N#3": 0.49}, "moves_for_a_longest_of_1": {"N#2": "0.69 -0.40 -0.61", "N#3": "-0.68 0.40 0.57"}, "changes_of_bonds_with_those_moves": {"N#2–N#3": 1.98, "Al#1–N#2": -0.44, "N#2–Ga#7": -0.33}, "direction_of_N#2's_move": "53° from the c axis", "isotopes_in_r²SCAN": [{"change": "¹⁵N in place of ¹⁴N at N#2", "wavenumber_cm⁻¹": 1478, "shift_cm⁻¹": -25.7}, {"change": "¹⁵N in place of ¹⁴N at N#3", "wavenumber_cm⁻¹": 1479, "shift_cm⁻¹": -24.5}], "by_method_cm⁻¹": {"r²SCAN": 1504, "HSE06": 1578, "PBEsol": 1488, "RPBE": 1479}, "methods'_range_as_%_of_their_mean": 6.6}, {"r²SCAN_wavenumber_cm⁻¹": 772, "degeneracy": 1, "lies": "4% above the host's phonon bands, but so near them that the longest longitudinal optical waves, which the cell lacks, may reach it", "motion": "It mainly stretches N#4–Al#1.", "shares_of_its_kinetic_energy": {"N#4": 0.34, "Al#1": 0.23, "N#5": 0.11, "N#6": 0.09}, "moves_for_a_longest_of_1": {"Al#1": "-0.52 0.29 0.00", "N#2": "0.03 -0.02 0.10", "N#3": "-0.03 0.01 0.05", "N#4": "0.81 -0.46 -0.36", "N#5": "0.52 0.21 0.01", "N#6": "0.09 -0.52 0.01"}, "changes_of_bonds_with_those_moves": {"Al#1–N#2": 0.23, "Al#1–N#4": 1.56, "Al#1–N#5": -0.87, "Al#1–N#6": -0.82}, "direction_of_Al#1's_move": "90° from the c axis", "isotopes_in_r²SCAN": [{"change": "¹⁵N in place of ¹⁴N at N#4", "wavenumber_cm⁻¹": 765, "shift_cm⁻¹": -6.9}], "by_method_cm⁻¹": {"r²SCAN": 772, "HSE06": 771, "PBEsol": 747, "RPBE": 764}, "methods'_range_as_%_of_their_mean": 3.3}, {"r²SCAN_wavenumber_cm⁻¹": 760, "degeneracy": 1, "lies": "2% above the host's phonon bands, but so near them that the longest longitudinal optical waves, which the cell lacks, may reach it", "shares_of_its_kinetic_energy": {"N#5": 0.26, "N#6": 0.24, "Al#1": 0.19}, "moves_for_a_longest_of_1": {"Al#1": "0.31 0.54 0.00", "N#3": "-0.03 -0.05 0.00", "N#4": "-0.03 -0.10 -0.01", "N#5": "-0.87 -0.50 -0.05", "N#6": "0.00 -0.97 0.06"}, "changes_of_bonds_with_those_moves": {"Al#1–N#5": 1.5, "Al#1–N#6": -1.49}, "by_method_cm⁻¹": {"r²SCAN": 760, "HSE06": 760, "PBEsol": 735, "RPBE": 753}, "methods'_range_as_%_of_their_mean": 3.4}, {"r²SCAN_wavenumber_cm⁻¹": 428, "degeneracy": 1, "lies": "in the gap between the host's phonon bands, from 342 to 538 cm⁻¹", "motion": "It's shared by Al#1 and N#2.", "shares_of_its_kinetic_energy": {"N#2": 0.32, "N#3": 0.27, "Al#1": 0.2, "Ga#7": 0.08}, "moves_for_a_longest_of_1": {"Al#1": "0.19 -0.10 -0.53", "N#2": "-0.85 0.49 0.17", "N#3": "-0.65 0.38 0.52", "N#4": "0.17 -0.10 0.07", "N#5": "0.04 -0.03 -0.12", "N#6": "0.05 -0.01 -0.12", "Ga#7": "0.18 -0.11 0.09"}, "changes_of_bonds_with_those_moves": {"Al#1–N#2": 0.42, "N#2–Ga#7": 0.96, "Al#1–N#4": -0.15}, "direction_of_N#2's_move": "80° from the c axis", "isotopes_in_r²SCAN": [{"change": "¹⁵N in place of ¹⁴N at N#2", "wavenumber_cm⁻¹": 423, "shift_cm⁻¹": -4.8}, {"change": "¹⁵N in place of ¹⁴N at N#3", "wavenumber_cm⁻¹": 424, "shift_cm⁻¹": -3.9}]}, {"r²SCAN_wavenumber_cm⁻¹": 397, "degeneracy": 1, "lies": "in the gap between the host's phonon bands, from 342 to 538 cm⁻¹", "shares_of_its_kinetic_energy": {"Al#1": 0.46, "N#6": 0.08, "Ga#9": 0.07, "Ga#11": 0.07, "N#5": 0.07, "N#2": 0.04}, "moves_for_a_longest_of_1": {"Al#1": "-0.45 -0.89 0.02", "N#2": "0.22 0.37 0.01", "N#3": "0.03 0.05 0.00", "N#4": "-0.06 -0.19 0.00", "N#5": "-0.42 -0.33 -0.09", "N#6": "-0.06 -0.56 0.11", "Ga#8": "0.07 -0.01 0.00", "Ga#9": "0.15 0.20 0.04", "Ga#10": "-0.04 0.09 -0.01", "Ga#11": "0.08 0.23 -0.04"}, "changes_of_bonds_with_those_moves": {"Al#1–N#5": -0.27, "Al#1–N#6": 0.29}, "direction_of_Al#1's_move": "89° from the c axis", "isotopes_in_r²SCAN": [{"change": "¹⁵N in place of ¹⁴N at N#2", "wavenumber_cm⁻¹": 396, "shift_cm⁻¹": -0.5}]}, {"r²SCAN_wavenumber_cm⁻¹": 392, "degeneracy": 1, "lies": "in the gap between the host's phonon bands, from 342 to 538 cm⁻¹", "shares_of_its_kinetic_energy": {"Al#1": 0.44, "N#4": 0.09, "Ga#8": 0.07, "Ga#10": 0.06, "N#5": 0.04, "N#6": 0.03, "Ga#7": 0.02}, "moves_for_a_longest_of_1": {"Al#1": "-0.88 0.42 -0.22", "N#2": "-0.17 0.13 -0.18", "N#3": "-0.08 0.05 0.02", "N#4": "-0.55 0.31 0.05", "N#5": "-0.42 -0.05 -0.11", "N#6": "-0.18 0.31 -0.10", "Ga#7": "0.09 -0.05 0.11", "Ga#8": "0.24 0.05 0.04", "Ga#10": "0.07 -0.22 0.05", "Ga#11": "0.00 0.06 -0.01"}, "changes_of_bonds_with_those_moves": {"Al#1–N#2": 0.2, "N#2–Ga#7": 0.42, "Al#1–N#4": 0.27, "Al#1–N#5": -0.2, "Al#1–N#6": -0.16}, "direction_of_Al#1's_move": "77° from the c axis"}], "light_atoms_in_r²SCAN": [{"atom": "N#2", "neighbours_Å": {"N#3": 1.268, "Al#1": 1.893, "Ga#7": 1.967}, "principal_axes": [{"axis": "-0.68 0.40 0.62", "force_constant_eV/Å²": 63.2, "own_wavenumber_cm⁻¹": 1108, "quartiles_cm⁻¹": [430, 1500, 1500]}, {"axis": "-0.53 0.31 -0.79", "force_constant_eV/Å²": 18.4, "own_wavenumber_cm⁻¹": 598, "quartiles_cm⁻¹": [580, 640, 660]}, {"axis": "0.50 0.87 0.00", "force_constant_eV/Å²": 4.14, "own_wavenumber_cm⁻¹": 284, "quartiles_cm⁻¹": [260, 280, 280]}]}, {"atom": "Al#1", "neighbours_Å": {"N#4": 1.853, "N#5": 1.86, "N#6": 1.861, "N#2": 1.893}, "principal_axes": [{"axis": "-0.87 0.48 -0.10", "force_constant_eV/Å²": 25.8, "own_wavenumber_cm⁻¹": 510, "quartiles_cm⁻¹": [390, 390, 690]}, {"axis": "0.48 0.88 0.00", "force_constant_eV/Å²": 23.9, "own_wavenumber_cm⁻¹": 491, "quartiles_cm⁻¹": [400, 400, 660]}, {"axis": "-0.09 0.04 1.00", "force_constant_eV/Å²": 18.5, "own_wavenumber_cm⁻¹": 431, "quartiles_cm⁻¹": [280, 360, 540]}]}], "bonds_by_method_Å": {"N#2–N#3": {"r²SCAN": 1.268, "HSE06": 1.258, "PBEsol": 1.271, "RPBE": 1.275}, "mean from Al#1 to N#4, N#5, N#6 and N#2": {"r²SCAN": 1.867, "HSE06": 1.871, "PBEsol": 1.876, "RPBE": 1.867}}, "host_crystal": {"primitive_cell_Å": ["3.1839 0.0000 0.0000", "-1.5920 2.7574 0.0000", "0.0000 0.0000 5.1846"], "supercell_matrices": {"72 sites": [[-2, 1, 1], [2, -1, 1], [3, 3, 1]]}}, "run_times": ["r²SCAN relaxation, force constants and local modes, in VASP, in the small cell (73 atoms): 10,075 s on 16 vCPUs (AMD EPYC).", "HSE06 relaxation and displacements, in VASP, in the small cell (73 atoms): 4,678 s on 32 vCPUs (Intel Xeon).", "PBEsol relaxation and displacements, in VASP, in the small cell (73 atoms): 836 s on 16 vCPUs (AMD EPYC).", "RPBE relaxation and displacements, in VASP, in the small cell (73 atoms): 923 s on 16 vCPUs (Intel Xeon).", "r²SCAN single point at another spin, in VASP, in the small cell, 2 runs (73 atoms): 175 to 212 s each on 16 vCPUs (AMD EPYC)."]}